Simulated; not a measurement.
{"material": "F-43m CdTe(110) on F-43m ScPtSb(110)", "family": "junctions of semiconductors and insulators", "design": {"substrate": "ScPtSb", "film": "CdTe", "fit": 1}, "method": "One abrupt interface between two stoichiometric slabs in vacuum, at 0 K, with the film strained to the substrate. Indices are on the axes of each space group's standard setting. Each crystal was relaxed beforehand in r²SCAN+rVV10 in VASP. The learned potential PET-MAD ranked its faces and endings, and with D3 chose the arrangement, and but for magnetic metals and some other magnets set the film's thinning and inner displacements and each slab's far face, which DFT holds as they are. r²SCAN+rVV10 in our DFT code (PAW, 480 eV, dipole correction) relaxed up to 6 Å on each side of the interface, and the same atoms of each slab alone, for up to three pairs of endings. The values are those of the pair with the highest work of separation less the cost of its two cuts, which is the potential's less what the bare slabs gain in DFT. Band edges are those of the unstrained bulk crystals in HSE06, plus any spin–orbit shift from r²SCAN in VASP, lined up by the atoms' potentials in each slab's middle, and followed to the interface along any field there.", "check_against_measurements": {"summary": "The valence offsets were compared with published measurements on 103 pairs, whatever face was measured, and the conduction offsets on 40, many of them derived from measured gaps. They were 0.91 and 0.93 eV off (root mean square). Half of the valence offsets were within 0.38 eV, but 19 missed by over 1 eV, and the worst by 3.9 eV. Sorted afterwards, those with a face that is said to be made neutral by a partly filled plane, or with a warning of a field, did no better than predicting no change, and those with a gap of over 6 eV were about 1.2 eV off. The work and the dipole are unchecked. About a fifth of the library was added after this comparison: most of its magnets, ordered alloys and semimetals, every crystal of over 24 atoms, and those with Pr, Nd or a noble gas.", "properties": {"valence offset": {"bar": "missed, with a mean error in a change of 0.92 eV, against a bar of 0.35 and 1.76 for predicting no change", "least_change_taken_as_resolved": "0.95 eV"}, "conduction offset": {"bar": "missed, with a mean error in a change of 0.70 eV, against a bar of 0.35 and 1.42 for predicting no change", "least_change_taken_as_resolved": "0.95 eV"}}}, "known_limit": "Our DFT code often warns that a k-mesh, which is shifted off Γ, lacks the crystal's symmetry. For 107 bulk crystals with that warning, the HSE06 gaps were within 0.1 eV of VASP's. Its effect on the slabs is untested.", "warnings": ["Nothing tests how far the two crystals would react in time, or whether this interface could be grown. Other faces, endings or oxygen contents can give very different values."], "caution": "Some of these results are doubtful; see the notes after them.", "substrate": {"formula": "ScPtSb", "space_group": "F-43m", "lattice_lengths_A": [6.338, 6.338, 6.338], "face": "(110)", "cells_in_the_ending": 1, "outer_planes_before_relaxing": "ScPtSb, ScPtSb at 2.2 Å", "on_the_relaxed_bare_face": "each element's outermost atom lies at a depth of 0.0 Å for Sb, 0.3 Å for Sc and 0.4 Å for Pt", "hse06_gap_eV": 0.78, "r2scan_rvv10_gap_without_spin_orbit_coupling_eV": 0.75, "spin_orbit_coupling_included": true, "bare_ionisation_energy_eV": 4.02, "bare_electron_affinity_eV": 3.24}, "film": {"formula": "CdTe", "space_group": "F-43m", "lattice_lengths_A": [6.527, 6.527, 6.527], "face": "(110)", "cells_in_the_ending": 1, "outer_planes_before_relaxing": "CdTe, CdTe at 2.3 Å", "on_the_relaxed_bare_face": "each element's outermost atom lies at a depth of 0.0 Å for Te and 0.8 Å for Cd", "note": "The lattice lengths are the unstrained crystal's, and the bare levels the strained film's.", "hse06_gap_eV": 1.29, "r2scan_rvv10_gap_without_spin_orbit_coupling_eV": 1.17, "spin_orbit_coupling_included": true, "bare_ionisation_energy_eV": 5.39, "bare_electron_affinity_eV": 4.1}, "fit": "1 cell of CdTe(110) on 1 of ScPtSb(110), with [1-10] along [1-10], in 28.4 Å² and 50 atoms; the film is strained by −2.9% and −2.9% in the plane and +3.1% along its normal", "values": {"valence_offset_eV": -1.54, "conduction_offset_eV": -1.03, "work_of_separation_J_per_m2": 1.4, "shortest_distance_across_A": 2.78, "interface_dipole_eV": -0.18, "alignment": "a broken gap (type III), with the lower conduction edge in CdTe and the higher valence edge in ScPtSb"}, "standard_errors": {"valence_offset_eV": 0.2, "conduction_offset_eV": 0.2, "interface_dipole_eV": 0.2}, "definitions": {"valence_offset_eV": "The film's valence edge less the substrate's.", "conduction_offset_eV": "The film's conduction edge less the substrate's.", "work_of_separation_J_per_m2": "The energy to part the interface into two relaxed slabs, with the film still strained.", "shortest_distance_across_A": "The shortest distance between an atom of the substrate and one of the film.", "interface_dipole_eV": "How far joining raises the film's levels against the substrate's, from where a common vacuum level puts them.", "standard_errors": "Rough allowances for tied endings, a field in a slab, charge in r²SCAN's bands or a semimetal's gap on the k-mesh. They aren't statistical, and leave out the method's own error."}, "search": ["the learned potential PET-MAD, with D3's dispersion, relaxed 32 placings, and has a work of separation of 1.42 J/m² for this one", "ScPtSb ends, before relaxing and in one cell of its face, in ScPtSb, ScPtSb at 2.2 Å", "CdTe ends, before relaxing and in one cell of its face, in CdTe, CdTe at 2.3 Å"], "other_endings": [], "bonding": "shortest distance across 2.78 Å (Cd–Sb, the film's atom first); contacts within 1.17 times their covalent radii and 0.7 Å of both atoms' shortest: Cd–Sb 3.5 per nm² at 2.78 Å, Te–Pt 3.5 per nm² at 2.81 Å, Cd–Sc 3.5 per nm² at 3.06 Å, Te–Sc 7.0 per nm² at 3.17 Å", "structure": {"cell_A": [[4.482, 0.0, 0.0], [0.0, 6.338, 0.0], [0.0, 0.0, 57.6]], "symbols": "Sc Pt Sb Sc Pt Sb Sc Pt Sb Sc Pt Sb Sc Pt Sb Sc Pt Sb Sc Pt Sb Sc Pt Sb Sc Pt Sb Sc Pt Sb Cd Te Cd Te Cd Te Cd Te Cd Te Cd Te Cd Te Cd Te Cd Te Cd Te", "substrate_atoms": 30, "positions_from_the_learned_potential_A": [[2.24, 3.08, 6.91], [0.0, 1.5, 6.99], [2.24, 6.24, 6.63], [0.0, 6.32, 9.04], [2.24, 4.74, 9.06], [0.0, 3.18, 9.06], [2.24, 3.17, 11.29], [0.0, 1.58, 11.29], [2.24, 0.0, 11.29], [0.0, 0.0, 13.53], [2.24, 4.75, 13.53], [0.0, 3.17, 13.53], [2.24, 3.17, 15.77], [0.0, 1.58, 15.77], [2.24, 0.0, 15.77], [0.0, 0.0, 18.01], [2.24, 4.75, 18.01], [0.0, 3.17, 18.01], [2.24, 3.17, 20.26], [0.0, 1.58, 20.26], [2.24, 0.0, 20.26], [0.0, 6.34, 22.48], [2.24, 4.75, 22.48], [0.0, 3.17, 22.49], [2.24, 3.16, 24.73], [4.48, 1.57, 24.72], [2.24, 0.02, 24.7], [0.0, 6.33, 26.95], [2.24, 4.77, 26.85], [0.0, 3.19, 26.94], [2.23, 4.33, 50.13], [4.48, 2.97, 50.97], [4.47, 1.74, 48.46], [2.23, 0.05, 48.3], [2.23, 4.81, 45.99], [4.47, 3.15, 45.99], [4.47, 1.64, 43.61], [2.23, 6.32, 43.61], [2.23, 4.81, 41.23], [4.47, 3.15, 41.23], [4.47, 1.64, 38.85], [2.23, 6.32, 38.85], [2.23, 4.81, 36.47], [4.47, 3.15, 36.47], [4.47, 1.64, 34.09], [2.23, 6.32, 34.09], [2.23, 4.9, 31.69], [4.47, 3.21, 31.75], [4.47, 1.87, 29.38], [2.24, 6.26, 29.19]], "relaxed_positions_A": [[2.24, 3.08, 6.91], [0.0, 1.5, 6.99], [2.24, 6.24, 6.63], [0.0, 6.32, 9.04], [2.24, 4.74, 9.06], [0.0, 3.18, 9.06], [2.24, 3.17, 11.29], [0.0, 1.58, 11.29], [2.24, 0.0, 11.29], [0.0, 0.0, 13.53], [2.24, 4.75, 13.53], [0.0, 3.17, 13.53], [2.24, 3.17, 15.77], [0.0, 1.58, 15.77], [2.24, 0.0, 15.77], [0.0, 0.0, 18.01], [2.24, 4.75, 18.01], [0.0, 3.17, 18.01], [2.24, 3.17, 20.26], [0.0, 1.58, 20.26], [2.24, 0.0, 20.26], [-0.0, 6.33, 22.49], [2.24, 4.76, 22.49], [0.0, 3.17, 22.49], [2.24, 3.17, 24.74], [4.48, 1.56, 24.73], [2.24, 0.02, 24.7], [-0.0, 6.33, 26.97], [2.24, 4.78, 26.82], [-0.0, 3.2, 26.96], [2.23, 4.33, 50.15], [4.48, 2.97, 50.99], [4.47, 1.73, 48.47], [2.23, 0.04, 48.31], [2.23, 4.81, 46.0], [4.47, 3.14, 46.0], [4.47, 1.64, 43.62], [2.23, 6.31, 43.62], [2.23, 4.81, 41.24], [4.47, 3.14, 41.24], [4.47, 1.64, 38.86], [2.23, 6.31, 38.86], [2.23, 4.81, 36.49], [4.47, 3.14, 36.49], [4.47, 1.64, 34.11], [2.23, 6.31, 34.11], [2.23, 4.89, 31.67], [4.47, 3.2, 31.79], [4.47, 1.86, 29.4], [2.24, 6.25, 29.21]], "largest_force_eV_per_A": 0.037}, "notes_on_the_results": {"warnings": ["In r²SCAN's narrower gaps the two crystals' bands overlap, so charge that passes between them may make the offsets too small."]}, "run_times": ["structure search with the learned potential PET-MAD and D3 (50 atoms): 181 s on 16 vCPUs (AMD EPYC).", "r²SCAN+rVV10 potentials and edges of a bulk crystal in our DFT code, 2 runs (2 to 3 atoms): 4 to 5 s each on 16 vCPUs (AMD EPYC).", "HSE06 band edges of a bulk crystal in our DFT code, 2 runs (2 to 3 atoms): 9 to 10 s each on 16 vCPUs (AMD EPYC).", "r²SCAN+rVV10 relaxation of a slab in our DFT code, 3 runs (20 to 50 atoms): 20 to 99 s each on 16 vCPUs (AMD EPYC).", "r²SCAN+rVV10 single point of a slab in our DFT code, 3 runs (20 to 50 atoms): 24 to 59 s each on 16 vCPUs (AMD EPYC)."]}